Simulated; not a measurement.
{"formula": "FrSb2S4", "space_group": "P-1", "property": "Bader charges", "method": {"name": "r²SCAN+rVV10, with Bader's analysis of the density", "program": "our DFT code", "known_error": "In our tests on over 100 crystals, our DFT code's and VASP's mean charges of an element differed by 0.01 e in the median, and by about 0.3 e at most, in perchlorates, where our DFT code's match a calculation with all the electrons."}, "notes": ["Sites are numbered by element in the order of the structure's list, and are given only where an element's atoms differ by 0.05 e or more.", "A Bader charge is not an oxidation state: in a salt it's usually smaller, and in an alloy it also counts how the atoms share the space.", "Our own script averages the atoms' charges, and gives any maximum of the density on a bond between two like atoms of a non-metal or metalloid to those atoms.", "The values leave out spin–orbit coupling.", "The remaining notes are on the crystal's structure and ground state.", "Nearly all the compounds of Fr from which the hull is built are copies of like elements' compounds, so a missing competing phase is likelier than usual.", "The gap in r²SCAN+rVV10 is typically 20 to 30% too narrow, by our tests."], "values": {"mean_charges_e": {"Fr": 0.83, "Sb": 1.21, "S": -0.81}, "charges_of_unlike_sites_e": {"S1": -0.91, "S2": -0.91, "S3": -0.91, "S4": -0.53}, "mean_basin_volumes_Å3": {"Fr": 38.9, "Sb": 23.9, "S": 28.8}}, "structure": {"cell": {"a": 6.469, "b": 6.76, "c": 9.688, "alpha": 80.33, "beta": 88.97, "gamma": 75.28}, "sites": [["Fr", "2i", 0.1772, 0.1643, 0.0684], ["Sb", "2i", 0.1602, 0.1839, 0.5457], ["Sb", "2i", 0.4149, 0.5941, 0.6759], ["S", "2i", 0.0875, 0.475, 0.7129], ["S", "2i", 0.2041, 0.8411, 0.4108], ["S", "2i", 0.3119, 0.9265, 0.7618], ["S", "2i", 0.4131, 0.5767, 0.0761]], "relaxed_in": "r²SCAN+rVV10", "starting_structure": "a guess, made by putting other elements into another crystal's structure, with its cell estimated from like compounds, by learned potentials and a fit to DFT's volumes"}, "ground_state": {"method": "r²SCAN+rVV10", "program": "our DFT code", "energy_above_hull_meV_per_atom": 0, "magnetic_order": "none"}, "run_times": {"this_property": ["Our DFT code, r²SCAN+rVV10 single point with Bader charges (14 atoms, 100 k-points): 14 s on 16 vCPUs (AMD EPYC)."]}}